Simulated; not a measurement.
{"material": "Pm-3m YPt₃(111) on P6₃/mmc InGaO₃(0001)", "family": "metals on semiconductors and insulators", "design": {"substrate": "InGaO3", "film": "YPt3", "fit": 1}, "method": "One abrupt interface between two stoichiometric slabs in vacuum, at 0 K, with the film strained to the substrate. Indices are on the axes of each space group's standard setting. Each crystal was relaxed beforehand in r²SCAN+rVV10 in VASP. The learned potential PET-MAD ranked its faces and endings, and with D3 chose the arrangement, and but for magnetic metals and some other magnets set the film's thinning and inner displacements and each slab's far face, which DFT holds as they are. r²SCAN+rVV10 in our DFT code (PAW, 480 eV, dipole correction) relaxed up to 6 Å on each side of the interface, and the same atoms of each slab alone, for up to three pairs of endings. The values are those of the pair with the highest work of separation less the cost of its two cuts, which is the potential's less what the bare slabs gain in DFT. Band edges are those of the unstrained bulk crystals in HSE06, plus any spin–orbit shift from r²SCAN in VASP, lined up by the atoms' potentials in each slab's middle, and followed to the interface along any field there.", "check_against_measurements": {"summary": "The barriers were compared with published measurements on 249 pairs, whatever face was measured and with a pair's two barriers related by its measured gap, and were 0.45 eV off for electrons and 0.53 for holes (root mean square), with the largest misses on wide gaps. Their differences between two substrates under one metal beat predicting none, though for electrons only narrowly without the gaps of over 5 eV, but those between two metals on one substrate didn't: they were 0.44 eV off against 0.38, though 70% of those measured at 0.2 eV or more had the right sign. The works were compared with those of 62 pairs, mostly from liquid drops on ceramics or glass and then raised by 28% (the median by which the solid metals' calculated surface energies exceed their liquids' measured surface tensions), and were 0.76 J/m² too high on average, most of all on nitrides, SiC and diamond, and their differences were worse than predicting none (1.04 against 0.54 J/m²). The dipole is unchecked. Where two metals' barriers were calculated to differ by 0.65 eV or more, the measured difference was typically a third of that, so a ranking of metals is the calculation's, and may not hold in real contacts. The 25 electron barriers that were calculated at 0.6 eV or less, with 1.5 eV or more for holes, were 0.5 eV too low on average. About a fifth of the library was added after this comparison: most of its magnets, ordered alloys and semimetals, every crystal of over 24 atoms, and those with Pr, Nd or a noble gas. Eleven electron barriers with those metals, seven of them Cr's, were then 0.77 eV off, or 0.43 without Cr on BN, which was 2.2 eV too low. Three more were stopped unfinished.", "properties": {"electron barrier": {"bar": "missed, with an error in a change of substrate of 0.63 eV, against a bar of 0.40 and 1.31 for predicting no change", "least_change_taken_as_resolved": "0.65 eV"}, "hole barrier": {"bar": "missed, with an error in a change of substrate of 0.80 eV, against a bar of 0.40 and 1.71 for predicting no change", "least_change_taken_as_resolved": "0.8 eV"}}, "failed": {"a barrier's change between two metals on one substrate": "an error of 0.44 eV, against a bar of 0.40 and 0.38 for predicting no change", "work of separation": "an error in a change of 1.04 J/m², against a bar of 0.45 and 0.54 for predicting no change"}}, "known_limit": "Against measurements of liquid metals on crystals with a gap, this method's works of separation did worse than predicting no change. They are those of ideal, clean faces, and can be many times the measured ones, above all on diamond, SiC and nitrides.", "warnings": ["Nothing tests how far the two crystals would react in time, or whether this interface could be grown. Other faces, endings or oxygen contents can give very different values."], "caution": "Some of these results are doubtful; see the notes after them.", "substrate": {"formula": "InGaO3", "space_group": "P6_3/mmc", "lattice_lengths_A": [3.322, 3.322, 12.027], "face": "(0001)", "cells_in_the_ending": 2, "outer_planes_before_relaxing": "GaO, O₂ at 2.0 Å", "on_the_relaxed_bare_face": "each element's outermost atom lies at a depth of 0.0 Å for O, 0.7 Å for Ga and 3.5 Å for In", "hse06_gap_eV": 3.3, "r2scan_rvv10_gap_without_spin_orbit_coupling_eV": 2.19, "spin_orbit_coupling_included": true, "bare_ionisation_energy_eV": 8.01, "bare_electron_affinity_eV": 4.71}, "film": {"formula": "YPt3", "space_group": "Pm-3m", "lattice_lengths_A": [4.088, 4.088, 4.088], "face": "(111)", "cells_in_the_ending": 1, "outer_planes_before_relaxing": "YPt₃, YPt₃ at 2.4 Å", "on_the_relaxed_bare_face": "each element's outermost atom lies at a depth of 0.0 Å for Y and 0.2 Å for Pt", "note": "The lattice lengths are the unstrained crystal's, and the bare levels the strained film's.", "bare_work_function_eV": 4.38}, "fit": "2 cells of YPt₃(111) on 6 of InGaO₃(0001), with [10-1] along [01-10], in 57.3 Å² and 130 atoms; the film is strained by −0.5% and −0.5% in the plane and +0.5% along its normal", "values": {"electron_barrier_eV": 0.11, "hole_barrier_eV": 3.19, "work_of_separation_J_per_m2": 1.98, "shortest_distance_across_A": 2.18, "interface_dipole_eV": -0.44}, "standard_errors": {"electron_barrier_eV": 0.2, "hole_barrier_eV": 0.2, "interface_dipole_eV": 0.2}, "definitions": {"electron_barrier_eV": "The substrate's conduction edge less the Fermi level.", "hole_barrier_eV": "The Fermi level less the substrate's valence edge.", "work_of_separation_J_per_m2": "The energy to part the interface into two relaxed slabs, with the film still strained.", "shortest_distance_across_A": "The shortest distance between an atom of the substrate and one of the film.", "interface_dipole_eV": "How far joining raises the film's levels against the substrate's, from where a common vacuum level puts them.", "standard_errors": "Rough allowances for tied endings, a field in a slab, charge in r²SCAN's bands or a semimetal's gap on the k-mesh. They aren't statistical, and leave out the method's own error."}, "search": ["the learned potential PET-MAD, with D3's dispersion, relaxed 32 placings, and has a work of separation of 2.10 J/m² for this one", "InGaO₃(0001) is made neutral by a partly filled outer plane, and ends, before relaxing and in 2 cells of its face, in GaO, O₂ at 2.0 Å", "YPt₃ ends, before relaxing and in one cell of its face, in YPt₃, YPt₃ at 2.4 Å"], "other_endings": [], "bonding": "shortest distance across 2.18 Å (Y–O, the film's atom first); contacts within 1.17 times their covalent radii and 0.7 Å of both atoms' shortest: Y–O 7.0 per nm² at 2.18–2.31 Å, Pt–O 5.2 per nm² at 2.23–2.26 Å, Pt–Ga 12.2 per nm² at 2.41–2.83 Å", "structure": {"cell_A": [[-4.982, -2.877, 0.0], [4.982, -8.63, 0.0], [0.0, 0.0, 43.2]], "symbols": "Ga O O O In In O O Ga O Ga O O O In In O O Ga O Ga O O O In In O O O Ga Ga O O O In In O O Ga O Ga O O O In In O O Ga O Ga O O O In In O O O Ga Ga O O O In In O O Ga O Ga O O O In In O O Ga O Ga O O O In In O O O Ga Y Pt Pt Pt Y Pt Pt Pt Y Pt Pt Pt Y Pt Pt Pt Y Pt Pt Pt Y Pt Pt Pt Y Pt Pt Pt Y Pt Pt Pt Y Pt Pt Pt Y Pt Pt Pt", "substrate_atoms": 90, "positions_from_the_learned_potential_A": [[0.37, -7.46, 7.27], [-0.4, -5.99, 6.57], [1.62, -4.82, 9.13], [0.04, -7.65, 9.05], [3.28, -5.78, 10.09], [0.03, -5.73, 10.24], [-0.01, -3.84, 11.25], [-1.65, -6.7, 11.17], [-0.0, -3.84, 13.17], [-1.66, -8.63, 13.17], [-1.66, -6.71, 13.17], [-0.0, -5.75, 13.17], [-0.0, -3.84, 15.12], [-1.66, -6.71, 15.12], [-1.66, -8.63, 16.17], [-0.0, -5.75, 16.17], [1.66, -4.79, 17.23], [-0.0, -7.67, 17.23], [1.66, -4.79, 19.18], [-1.66, -8.63, 19.18], [-0.0, -7.67, 19.18], [-0.0, -5.75, 19.18], [1.7, -4.84, 21.2], [0.01, -7.67, 21.21], [-1.63, -8.62, 22.35], [0.04, -5.72, 22.21], [-0.05, -3.62, 23.29], [-1.65, -6.58, 23.21], [-1.38, -8.44, 25.09], [-1.64, -6.4, 25.05], [-1.29, -4.58, 7.27], [-2.06, -3.11, 6.57], [-0.04, -1.94, 9.13], [-1.62, -4.77, 9.05], [1.62, -2.9, 10.09], [-1.63, -2.86, 10.24], [3.31, -9.59, 11.25], [-3.31, -3.83, 11.17], [-1.66, -0.96, 13.17], [1.66, -2.88, 13.17], [-3.32, -3.84, 13.17], [-1.66, -2.88, 13.17], [-1.66, -0.96, 15.12], [-3.32, -3.84, 15.12], [1.66, -2.88, 16.17], [-1.66, -2.88, 16.17], [-0.0, -1.92, 17.23], [-1.66, -4.79, 17.23], [-0.0, -1.92, 19.18], [1.66, -2.88, 19.18], [-1.66, -4.79, 19.18], [-1.66, -2.88, 19.18], [-0.06, -1.95, 21.06], [-1.62, -4.81, 21.13], [1.63, -2.87, 22.02], [-1.74, -2.92, 22.14], [-1.5, -1.12, 23.31], [-3.51, -3.95, 23.18], [-3.34, -5.52, 25.33], [0.0, -1.94, 24.44], [-2.95, -1.71, 7.27], [1.26, -8.86, 6.57], [3.28, -7.69, 9.13], [1.7, -10.52, 9.05], [4.94, -8.65, 10.09], [1.69, -8.61, 10.24], [1.65, -6.72, 11.25], [0.01, -9.58, 11.17], [1.66, -6.71, 13.17], [0.0, 0.0, 13.17], [-0.0, -9.59, 13.17], [1.66, -8.63, 13.17], [1.66, -6.71, 15.12], [-0.0, -9.59, 15.12], [0.0, 0.0, 16.17], [1.66, -8.63, 16.17], [3.32, -7.67, 17.23], [1.66, -10.55, 17.23], [3.32, -7.67, 19.18], [0.0, 0.0, 19.18], [1.66, -10.55, 19.18], [1.66, -8.63, 19.18], [3.3, -7.62, 21.21], [1.66, -10.51, 21.14], [-0.01, -0.03, 22.05], [1.71, -8.62, 22.23], [1.62, -6.74, 23.46], [0.11, -9.64, 23.25], [-4.79, -3.02, 25.32], [0.21, -9.71, 25.11], [0.07, -3.74, 36.63], [2.56, -5.19, 36.39], [-2.43, -5.17, 36.39], [0.08, -6.62, 36.39], [1.73, -6.62, 34.06], [-0.75, -5.16, 34.08], [-0.75, -8.08, 34.08], [1.71, -3.74, 34.08], [-1.59, -6.62, 31.72], [0.9, -2.31, 31.72], [0.9, -5.18, 31.72], [-1.59, -3.74, 31.72], [0.04, -3.72, 29.4], [2.49, -5.22, 29.34], [-2.41, -5.15, 29.36], [0.11, -6.64, 29.32], [1.8, -6.62, 25.78], [-0.58, -5.26, 26.93], [-0.72, -7.96, 27.17], [1.76, -3.86, 27.16], [0.07, -9.49, 36.63], [-2.43, -2.31, 36.39], [2.55, -8.04, 36.39], [0.08, -0.86, 36.39], [-3.25, -3.74, 34.06], [4.23, -8.04, 34.08], [-0.75, -2.32, 34.08], [1.71, -9.49, 34.08], [3.39, -9.5, 31.72], [0.9, -8.06, 31.72], [0.9, -10.94, 31.72], [3.39, -6.62, 31.72], [0.08, -9.52, 29.38], [-2.43, -2.31, 29.34], [2.56, -8.01, 29.31], [0.12, -0.89, 29.37], [-3.2, -3.76, 26.73], [4.07, -8.2, 27.12], [-0.83, -2.37, 26.99], [1.7, -9.37, 26.97]], "relaxed_positions_A": [[0.37, -7.46, 7.27], [-0.4, -5.99, 6.57], [1.62, -4.82, 9.13], [0.04, -7.65, 9.05], [3.28, -5.78, 10.09], [0.03, -5.73, 10.24], [-0.01, -3.84, 11.25], [-1.65, -6.7, 11.17], [0.0, -3.84, 13.17], [-1.66, -8.63, 13.17], [-1.66, -6.71, 13.17], [0.0, -5.75, 13.17], [0.0, -3.84, 15.12], [-1.66, -6.71, 15.12], [-1.66, -8.63, 16.17], [0.0, -5.75, 16.17], [1.66, -4.79, 17.23], [0.0, -7.67, 17.23], [1.66, -4.79, 19.18], [-1.66, -8.63, 19.18], [0.0, -7.67, 19.18], [0.0, -5.75, 19.18], [1.7, -4.81, 21.2], [0.02, -7.67, 21.19], [-1.63, -8.61, 22.33], [0.05, -5.71, 22.21], [-0.07, -3.64, 23.27], [-1.63, -6.58, 23.22], [-1.46, -8.45, 25.07], [-1.72, -6.38, 25.06], [-1.29, -4.58, 7.27], [-2.06, -3.11, 6.57], [-0.04, -1.94, 9.13], [-1.62, -4.77, 9.05], [1.62, -2.9, 10.09], [-1.63, -2.86, 10.24], [3.31, -9.59, 11.25], [-3.31, -3.83, 11.17], [-1.66, -0.96, 13.17], [1.66, -2.88, 13.17], [-3.32, -3.84, 13.17], [-1.66, -2.88, 13.17], [-1.66, -0.96, 15.12], [-3.32, -3.84, 15.12], [1.66, -2.88, 16.17], [-1.66, -2.88, 16.17], [0.0, -1.92, 17.23], [-1.66, -4.79, 17.23], [0.0, -1.92, 19.18], [1.66, -2.88, 19.18], [-1.66, -4.79, 19.18], [-1.66, -2.88, 19.18], [-0.03, -1.92, 21.06], [-1.6, -4.84, 21.09], [1.64, -2.83, 22.12], [-1.72, -2.91, 22.04], [-1.51, -1.15, 23.3], [-3.32, -3.85, 23.1], [-3.44, -5.55, 25.25], [-0.35, -2.19, 24.64], [-2.95, -1.71, 7.27], [1.26, -8.86, 6.57], [3.28, -7.69, 9.13], [1.7, -10.52, 9.05], [4.94, -8.65, 10.09], [1.69, -8.61, 10.24], [1.65, -6.72, 11.25], [0.01, -9.58, 11.17], [1.66, -6.71, 13.17], [0.0, 0.0, 13.17], [0.0, -9.59, 13.17], [1.66, -8.63, 13.17], [1.66, -6.71, 15.12], [0.0, -9.59, 15.12], [0.0, 0.0, 16.17], [1.66, -8.63, 16.17], [3.32, -7.67, 17.23], [1.66, -10.55, 17.23], [3.32, -7.67, 19.18], [0.0, 0.0, 19.18], [1.66, -10.55, 19.18], [1.66, -8.63, 19.18], [3.33, -7.64, 21.21], [1.64, -10.47, 21.1], [0.02, -0.04, 22.18], [1.72, -8.62, 22.23], [1.62, -6.74, 23.44], [0.1, -9.61, 23.26], [-4.85, -3.06, 25.24], [0.15, -9.76, 25.12], [0.01, -3.77, 36.62], [2.5, -5.22, 36.37], [-2.48, -5.2, 36.37], [0.03, -6.65, 36.37], [1.67, -6.65, 34.05], [-0.81, -5.2, 34.06], [-0.81, -8.11, 34.06], [1.65, -3.77, 34.06], [-1.65, -6.65, 31.7], [0.84, -2.34, 31.7], [0.84, -5.22, 31.7], [-1.65, -3.78, 31.7], [0.0, -3.77, 29.4], [2.45, -5.24, 29.33], [-2.45, -5.18, 29.32], [0.07, -6.67, 29.32], [1.76, -6.64, 25.75], [-0.63, -5.31, 26.96], [-0.79, -8.02, 27.15], [1.69, -3.9, 27.15], [0.01, -9.53, 36.62], [-2.48, -2.35, 36.37], [2.5, -8.08, 36.37], [0.03, -0.9, 36.37], [-3.31, -3.77, 34.05], [4.17, -8.07, 34.06], [-0.81, -2.36, 34.06], [1.65, -9.53, 34.06], [3.33, -9.53, 31.7], [0.84, -8.09, 31.7], [0.84, -10.97, 31.7], [3.33, -6.65, 31.7], [0.02, -9.55, 29.37], [-2.49, -2.34, 29.34], [2.51, -8.05, 29.31], [0.06, -0.93, 29.34], [-3.29, -3.8, 26.65], [4.01, -8.2, 27.09], [-0.96, -2.36, 27.03], [1.64, -9.38, 26.98]], "largest_force_eV_per_A": 0.035}, "notes_on_the_results": {"warnings": ["InGaO₃'s bare levels, and so the dipole, are those of its partly filled plane, and may be far from a real surface's. So may the line-up, where the crystals hardly bond.", "The Fermi level has reached r²SCAN's own conduction band, whose carriers hold it back, so the barriers are less sure. The edges are read just behind the relaxed atoms.", "The joined cell has rearranged, moving an atom of Ga in InGaO₃ by 2.4 Å and an atom of Y in YPt₃ by 1.2 Å, and another search could end elsewhere."]}, "run_times": ["structure search with the learned potential PET-MAD and D3 (130 atoms): 358 s on 16 vCPUs (AMD EPYC).", "r²SCAN+rVV10 potentials and edges of a bulk crystal in our DFT code (10 atoms): 6 s on 16 vCPUs (AMD EPYC).", "HSE06 band edges of a bulk crystal in our DFT code (10 atoms): 8 s on 16 vCPUs (AMD EPYC).", "r²SCAN+rVV10 relaxation of a slab in our DFT code, 3 runs (40 to 130 atoms): 48 to 364 s each on 16 vCPUs (AMD EPYC, Intel Xeon).", "r²SCAN+rVV10 single point of a slab in our DFT code, 3 runs (40 to 130 atoms): 36 to 261 s each on 16 vCPUs (AMD EPYC)."]}